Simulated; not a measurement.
{"series": "Thermal ALD from Ru(acac)3 and AlH(CH3)2", "what_changes": "the film or its face", "about": "These values are gathered from the members' own records, and the series may have further members that aren't given here. A pair of members is compared in the methods that have both. The methods disagree on it if two put it in opposite orders, each by more than any stated margin, and it's otherwise too close to tell if one is within that margin. Signs are counted likewise. A percentage is null where the mean size is within the margin. Agreement between methods doesn't show that they're right.", "quantities": [{"quantity": "the lowest temperature at which one dose of the precursor by itself leaves a C atom a nm² in broken ligands, in K", "methods_and_checks": ["Our own mean-field simulations of thermal ALD on one face of the film, every 25 °C from 50 to 650 °C, with rate constants from plane-wave DFT: rev-vdW-DF2's structures and vibrations, and each functional's single points. Doses are 10 Pa of the precursor for 2 s and 100 Pa of each co-reactant for 10 s. optB88-vdW is close kin to rev-vdW-DF2, and RPBE has no dispersion, which can give a molecule a false barrier to landing. The model has only the film's own surface and buries free carbon only where a quantity says so, so it can miss the decomposition that ends a real window. It assumes that by-products never return, so that an uphill cycle can run, that a dose of Si or B limits itself, and that just one layer of a compound film can react in a cycle, and mixes freely. It also assumes that H and a co-reactant's own species don't crowd the precursor's, though in DFT's layers they do. Many windows rest on that, so a note gives rev-vdW-DF2's value with shared crowding where it differs. Each cycle has its own list of steps, whose choice can change a carbon-bearing precursor's growth hundreds of times, and decide whether there is any. A full layer can jam, since a step's products need their whole size in it, which can give a false lack of growth. Growth can be very sensitive to those sizes: making one residue 7% smaller cut one cycle's a hundredfold, and giving fragments that differ only in H their own sizes, in place of one, moved some onsets by over 200 K, in several functionals alike. Growth counts as the film's where it's near its composition, the precursor doesn't go on depositing with its residues, and no one foreign solid stays favoured, with over one atom a nm² of its foreign elements on the face, through all the doses (in unlimited growth, the precursor's) of the last cycle, or of most of the last ones where they swing. One usually is after some dose, so a real film may be impure. Growth doesn't count as self-limited where a longer dose of the precursor, or of a co-reactant with Al or Zn, was found to raise the deposit steeply, to several layers. All four functionals put every checked deposition from a halide, a carbonyl or RuO4 too far uphill, by about half of its enthalpy's mean size, so a lack of growth, or etching, may be false even where they agree. This model missed our pass mark against published processes (70% of each outcome right, and temperatures within 50 K, better than guessing their median and 75% in order). So did an earlier version, whose cases guided its changes. It ran at its own doses, on flat faces, and is fitted to no case, but wasn't built blind to any. Growth counted, self-limited or not, at any temperature that the paper tried, unless one foreign solid stayed favoured. The figures are rev-vdW-DF2's. Its new cases are too few for a pass. Of 6 processes that grew the metal, it grew it in 3, but all of those are just old cases with one more dose. In 6 that grew an oxide or a nitride, it grew no metal, but nothing else either. For 7 precursors, its temperatures of decomposition were a mean 219 K from the published ones (42% of the absolute temperature; +162 K with its sign), or 120 K (23%; +40 K) if their carbon can become graphite, against 85 K for guessing their median. Many of the published ones are only upper bounds, and one is disputed. On the old cases, which are no test of the changes, it grew the metal in 19 of the 24 that did (RPBE in 4, and rev-vdW-DF2 in 2 if every adsorbate crowds every other), and wrongly in 3 of the 11 that didn't. It was off by 78 K (16%; +58 K) in 18 lowest reported temperatures of growth, against 47 K for guessing, and by 267 K (50%; +255 K) in 8 of decomposition, or 126 K (24%; +37 K) with graphite, against 86 K. Temperatures outside 50 to 650 °C count as those ends, and without graphite 9 of the 15 precursors didn't decompose below 650 °C. Most of the processes that grew the metal burn the ligands of Ru, Rh or Ir, and none confirms the model's growth from a chloride, or of a silicide or an aluminide. The model also missed our pass mark on published processes for Co, Cu, Ni, Pt, W and four nitrides, with no silicide or aluminide among them. They were listed beforehand, but the model was then changed after runs on closely related cycles, and a few weren't calculated. In rev-vdW-DF2 it grew the metal in 13 of 15 that did (7 if every adsorbate crowds every other, and 4 in RPBE), though two of those were only a Cu precursor's own decomposition. The count stayed at 13 until more of nitrogen's steps were added, which made it 14, but that came after these results had been seen, so the gain is no test. It grew the metal in just 2 of 12 more that had been set aside as poorer tests. It grew a conducting nitride in 2 of 10 that did, and only from 450 °C. Of 28 that gave an oxide, another nitride or nothing, it wrongly grew the conductor in 11 (4 with that crowding), and nothing in 14. With O₂ or O₃ as the only co-reactant, all 12 processes of Co, Cu, Ni and W really gave oxides, but it gave the metal in 7. It was off by a mean 122 K (23% of the absolute temperature; +89 K with its sign) in 11 lowest reported temperatures of growth, most of all on the nitrides, against 79 K for guessing their median. In 11 temperatures of decomposition, many only bounds and none on Cu or Ni, it was off by 264 K (51%; +264 K), or 135 K (26%; +84 K) with graphite, against 66 K. Those figures count as 650 °C the 2 that didn't grow below that, and the 7 that didn't decompose (1 with graphite)."], "members": [{"member": "RuAl(100)", "note": "Perhaps lower in rev-vdW-DF2, r²SCAN+rVV10 and optB88-vdW. The precursor's carbon has no sink in the model's main runs, so any that stays shuts the face, and limits the growth by assumption. A lack of deposition by the precursor alone, or a window's upper end, is therefore no sign that it's stable. In the other limit, if its carbon can also become graphite with no barrier, which may be too easy, the precursor alone still stops up to 650 °C in rev-vdW-DF2. Other residues, or fragments that don't reach bare C, can still shut the face, so that is no sign of stability either. Near or below the simulated amounts of O*, DFT's layers rebuild the face or react, so their saturation is unsure, and a real face may go on reacting.", "rev-vdW-DF2": 323.0, "r²SCAN+rVV10": 323.0, "optB88-vdW": 323.0, "RPBE": 348.0}, {"member": "RuAl(110)", "note": "None up to 923 K in RPBE. Perhaps lower in rev-vdW-DF2, r²SCAN+rVV10 and optB88-vdW. As the precursor lands, a ligand already lets go of much of its hold on the metal, so its binding includes that, and its first barriers aren't those of the whole molecule. Whether a search finds such a form is partly chance, and can make similar precursors' binding differ by over 2 eV. The precursor's carbon has no sink in the model's main runs, so any that stays shuts the face, and limits the growth by assumption. A lack of deposition by the precursor alone, or a window's upper end, is therefore no sign that it's stable. In the other limit, if its carbon can also become graphite with no barrier, which may be too easy, the precursor alone first goes on depositing at 500 °C in rev-vdW-DF2. Only bare C atoms and chains become graphite, so any other fragments can jam the face, and delay that by over 100 K. In r²SCAN+rVV10 the equations couldn't be integrated at some temperatures up to 400 °C, which count as giving no growth.", "rev-vdW-DF2": 323.0, "r²SCAN+rVV10": 323.0, "optB88-vdW": 323.0}], "agreement": {"margin": 25.0, "all methods but RPBE": {"on_each_member's_sign": {"agree": 2, "disagree": 0}, "on_each_pair's_order": {"agree": 0, "disagree": 0, "too_close_to_tell": 1}}, "all methods": {"on_each_member's_sign": {"agree": 2, "disagree": 0}, "on_each_pair's_order": {"agree": 0, "disagree": 0, "too_close_to_tell": 1}}, "r²SCAN+rVV10 against rev-vdW-DF2": {"on_each_member's_sign": {"agree": 2, "disagree": 0}, "on_each_pair's_order": {"agree": 0, "disagree": 0, "too_close_to_tell": 1}, "mean_difference": 0.0, "mean_absolute_difference_as_percent_of_the_mean_size": 0.0, "mean_absolute_difference_in_changes_between_members_as_percent_of_their_mean_size": null}, "optB88-vdW against rev-vdW-DF2": {"on_each_member's_sign": {"agree": 2, "disagree": 0}, "on_each_pair's_order": {"agree": 0, "disagree": 0, "too_close_to_tell": 1}, "mean_difference": 0.0, "mean_absolute_difference_as_percent_of_the_mean_size": 0.0, "mean_absolute_difference_in_changes_between_members_as_percent_of_their_mean_size": null}}}, {"quantity": "the width of the film's window of self-limited growth up to 400 °C, in K (25 for each temperature in it)", "methods_and_checks": ["Our own mean-field simulations of thermal ALD on one face of the film, every 25 °C from 50 to 650 °C, with rate constants from plane-wave DFT: rev-vdW-DF2's structures and vibrations, and each functional's single points. Doses are 10 Pa of the precursor for 2 s and 100 Pa of each co-reactant for 10 s. optB88-vdW is close kin to rev-vdW-DF2, and RPBE has no dispersion, which can give a molecule a false barrier to landing. The model has only the film's own surface and buries free carbon only where a quantity says so, so it can miss the decomposition that ends a real window. It assumes that by-products never return, so that an uphill cycle can run, that a dose of Si or B limits itself, and that just one layer of a compound film can react in a cycle, and mixes freely. It also assumes that H and a co-reactant's own species don't crowd the precursor's, though in DFT's layers they do. Many windows rest on that, so a note gives rev-vdW-DF2's value with shared crowding where it differs. Each cycle has its own list of steps, whose choice can change a carbon-bearing precursor's growth hundreds of times, and decide whether there is any. A full layer can jam, since a step's products need their whole size in it, which can give a false lack of growth. Growth can be very sensitive to those sizes: making one residue 7% smaller cut one cycle's a hundredfold, and giving fragments that differ only in H their own sizes, in place of one, moved some onsets by over 200 K, in several functionals alike. Growth counts as the film's where it's near its composition, the precursor doesn't go on depositing with its residues, and no one foreign solid stays favoured, with over one atom a nm² of its foreign elements on the face, through all the doses (in unlimited growth, the precursor's) of the last cycle, or of most of the last ones where they swing. One usually is after some dose, so a real film may be impure. Growth doesn't count as self-limited where a longer dose of the precursor, or of a co-reactant with Al or Zn, was found to raise the deposit steeply, to several layers. All four functionals put every checked deposition from a halide, a carbonyl or RuO4 too far uphill, by about half of its enthalpy's mean size, so a lack of growth, or etching, may be false even where they agree. This model missed our pass mark against published processes (70% of each outcome right, and temperatures within 50 K, better than guessing their median and 75% in order). So did an earlier version, whose cases guided its changes. It ran at its own doses, on flat faces, and is fitted to no case, but wasn't built blind to any. Growth counted, self-limited or not, at any temperature that the paper tried, unless one foreign solid stayed favoured. The figures are rev-vdW-DF2's. Its new cases are too few for a pass. Of 6 processes that grew the metal, it grew it in 3, but all of those are just old cases with one more dose. In 6 that grew an oxide or a nitride, it grew no metal, but nothing else either. For 7 precursors, its temperatures of decomposition were a mean 219 K from the published ones (42% of the absolute temperature; +162 K with its sign), or 120 K (23%; +40 K) if their carbon can become graphite, against 85 K for guessing their median. Many of the published ones are only upper bounds, and one is disputed. On the old cases, which are no test of the changes, it grew the metal in 19 of the 24 that did (RPBE in 4, and rev-vdW-DF2 in 2 if every adsorbate crowds every other), and wrongly in 3 of the 11 that didn't. It was off by 78 K (16%; +58 K) in 18 lowest reported temperatures of growth, against 47 K for guessing, and by 267 K (50%; +255 K) in 8 of decomposition, or 126 K (24%; +37 K) with graphite, against 86 K. Temperatures outside 50 to 650 °C count as those ends, and without graphite 9 of the 15 precursors didn't decompose below 650 °C. Most of the processes that grew the metal burn the ligands of Ru, Rh or Ir, and none confirms the model's growth from a chloride, or of a silicide or an aluminide. The model also missed our pass mark on published processes for Co, Cu, Ni, Pt, W and four nitrides, with no silicide or aluminide among them. They were listed beforehand, but the model was then changed after runs on closely related cycles, and a few weren't calculated. In rev-vdW-DF2 it grew the metal in 13 of 15 that did (7 if every adsorbate crowds every other, and 4 in RPBE), though two of those were only a Cu precursor's own decomposition. The count stayed at 13 until more of nitrogen's steps were added, which made it 14, but that came after these results had been seen, so the gain is no test. It grew the metal in just 2 of 12 more that had been set aside as poorer tests. It grew a conducting nitride in 2 of 10 that did, and only from 450 °C. Of 28 that gave an oxide, another nitride or nothing, it wrongly grew the conductor in 11 (4 with that crowding), and nothing in 14. With O₂ or O₃ as the only co-reactant, all 12 processes of Co, Cu, Ni and W really gave oxides, but it gave the metal in 7. It was off by a mean 122 K (23% of the absolute temperature; +89 K with its sign) in 11 lowest reported temperatures of growth, most of all on the nitrides, against 79 K for guessing their median. In 11 temperatures of decomposition, many only bounds and none on Cu or Ni, it was off by 264 K (51%; +264 K), or 135 K (26%; +84 K) with graphite, against 66 K. Those figures count as 650 °C the 2 that didn't grow below that, and the 7 that didn't decompose (1 with graphite)."], "members": [{"member": "RuAl(100)", "note": "The precursor's carbon has no sink in the model's main runs, so any that stays shuts the face, and limits the growth by assumption. A lack of deposition by the precursor alone, or a window's upper end, is therefore no sign that it's stable. In the other limit, if its carbon can also become graphite with no barrier, which may be too easy, the precursor alone still stops up to 650 °C in rev-vdW-DF2. Other residues, or fragments that don't reach bare C, can still shut the face, so that is no sign of stability either. In rev-vdW-DF2 at 325 to 400 °C a dose converts or removes nearly all of the main solid in the one layer within reach, so with a deeper reach it might go on. Near or below the simulated amounts of O*, DFT's layers rebuild the face or react, so their saturation is unsure, and a real face may go on reacting.", "rev-vdW-DF2": 0.0, "r²SCAN+rVV10": 0.0, "optB88-vdW": 0.0, "RPBE": 0.0}, {"member": "RuAl(110)", "note": "As the precursor lands, a ligand already lets go of much of its hold on the metal, so its binding includes that, and its first barriers aren't those of the whole molecule. Whether a search finds such a form is partly chance, and can make similar precursors' binding differ by over 2 eV. The precursor's carbon has no sink in the model's main runs, so any that stays shuts the face, and limits the growth by assumption. A lack of deposition by the precursor alone, or a window's upper end, is therefore no sign that it's stable. In the other limit, if its carbon can also become graphite with no barrier, which may be too easy, the precursor alone first goes on depositing at 500 °C in rev-vdW-DF2. Only bare C atoms and chains become graphite, so any other fragments can jam the face, and delay that by over 100 K. In r²SCAN+rVV10 the equations couldn't be integrated at some temperatures up to 400 °C, which count as giving no growth.", "rev-vdW-DF2": 0.0, "r²SCAN+rVV10": 0.0, "optB88-vdW": 0.0, "RPBE": 0.0}], "agreement": {"margin": 25.0, "all methods but RPBE": {"on_each_member's_sign": {"agree": 0, "disagree": 0, "too_close_to_tell": 2}, "on_each_pair's_order": {"agree": 0, "disagree": 0, "too_close_to_tell": 1}}, "all methods": {"on_each_member's_sign": {"agree": 0, "disagree": 0, "too_close_to_tell": 2}, "on_each_pair's_order": {"agree": 0, "disagree": 0, "too_close_to_tell": 1}}, "r²SCAN+rVV10 against rev-vdW-DF2": {"on_each_member's_sign": {"agree": 0, "disagree": 0, "too_close_to_tell": 2}, "on_each_pair's_order": {"agree": 0, "disagree": 0, "too_close_to_tell": 1}, "mean_difference": 0.0, "mean_absolute_difference_as_percent_of_the_mean_size": null, "mean_absolute_difference_in_changes_between_members_as_percent_of_their_mean_size": null}, "optB88-vdW against rev-vdW-DF2": {"on_each_member's_sign": {"agree": 0, "disagree": 0, "too_close_to_tell": 2}, "on_each_pair's_order": {"agree": 0, "disagree": 0, "too_close_to_tell": 1}, "mean_difference": 0.0, "mean_absolute_difference_as_percent_of_the_mean_size": null, "mean_absolute_difference_in_changes_between_members_as_percent_of_their_mean_size": null}, "RPBE against rev-vdW-DF2": {"on_each_member's_sign": {"agree": 0, "disagree": 0, "too_close_to_tell": 2}, "on_each_pair's_order": {"agree": 0, "disagree": 0, "too_close_to_tell": 1}, "mean_difference": 0.0, "mean_absolute_difference_as_percent_of_the_mean_size": null, "mean_absolute_difference_in_changes_between_members_as_percent_of_their_mean_size": null}}}]}